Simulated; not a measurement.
{"formula": "FeVSe4", "space_group": "Cm", "property": "orbital make-up of the electronic states", "method": {"name": "r²SCAN+rVV10, with Löwdin's projections of the states", "program": "our DFT code", "known_error": "In our tests on 61 crystals, our DFT code and VASP agreed within 0.05 eV on a centre and 1 point on a share nine times in ten, but another choice of orbitals often changes a share by 10 to 60% of itself, and typically moves a centre by 0.1 eV, or by 0.3 for an early metal's d and 0.7 for a metal's p."}, "notes": ["Our DFT code projects the states on free atoms' orbitals, made orthogonal by Löwdin's method, and our own script averages over energy, so counts and shares are approximate.", "A shell's centre is the mean energy of the middle 80% of its filled states, over all its element's atoms, and its marks are the means around their 10% and 90% points. Its count includes its share of the bonds, so a formally empty shell has one too.", "Energies are from the Fermi level, and states are counted down to −12 eV, or −17 for V 3d and Se 4p. A shell may have gaps between its marks, so its centre is a mean and needn't be a level. Weight in a distant band can pull a mark far out, and the centre too.", "Densities of states are of both spins, and are converged to about 5%, except beside narrow peaks and in dips. Those at the Fermi level are averaged over about 0.1 eV, so beside a steep edge they take in its tail.", "The rest of the states lies in shells that aren't named, such as most elements' outer s, or in no orbital, as between the atoms. Most metals' empty p shells aren't projected on, so their neighbours' counts and shares take in part of that weight.", "These states are calculated without spin–orbit coupling, which would split Se 4p.", "The remaining notes are on the crystal's structure and ground state.", "Without a U, r²SCAN+rVV10 can turn an insulating sulfide or selenide with moments into a metal, as r²SCAN did GaV₄S₈ in our tests, though most such metals had no gap in HSE06 either.", "r²SCAN+rVV10 can give a metal moments that are too large, or that the real one lacks, and can choose the wrong order."], "caution": "The crystal's structure or ground state is in some doubt; see the notes after the results.", "values": {"filled_shells": {"Fe 3d": {"electrons_per_atom": 6.6, "centre_eV": -2.83, "lower_mark_eV": -4.8, "upper_mark_eV": -0.9}, "V 3d": {"electrons_per_atom": 3.9, "centre_eV": -2.46, "lower_mark_eV": -6.1, "upper_mark_eV": -0.7}, "Se 4p": {"electrons_per_atom": 4.3, "centre_eV": -3.48, "lower_mark_eV": -5.7, "upper_mark_eV": -1.2}}, "states_at_the_fermi_level_per_eV_per_atom": 0.28, "mean_states_per_eV_per_atom_in_ranges_from_the_fermi_level": {"−1.5 to 0 eV": 0.57, "−0.3 to 0 eV": 0.27, "0 to 0.3 eV": 0.44, "0 to 1.5 eV": 0.82}, "shares_at_the_fermi_level_percent": {"Se 4p": 49, "V 3d": 25, "Fe 3d": 23, "the rest": 3}, "states_at_the_fermi_level_per_eV_per_atom_of_its_element": {"Fe 3d": 0.38, "V 3d": 0.42, "Se 4p": 0.21}}, "structure": {"cell": {"a": 12.999, "b": 3.359, "c": 5.803, "beta": 112.02}, "sites": [["Fe", "2a", 0, 0, 0], ["V", "2a", 0.4899, 0, 0.5878], ["Se", "2a", 0.1, 0, 0.4524], ["Se", "2a", 0.3926, 0, 0.1125], ["Se", "2a", 0.6322, 0, 0.987], ["Se", "2a", 0.8555, 0, 0.5949]], "relaxed_in": "r²SCAN+rVV10", "starting_structure": "a guess, made by putting other elements into another crystal's structure, and relaxing or resizing it with learned potentials"}, "ground_state": {"method": "r²SCAN+rVV10", "program": "our DFT code", "energy_above_hull_meV_per_atom": 45, "magnetic_order": "ferrimagnetic", "kind_of_order_is_decided_in_this_method": false}, "notes_on_the_results": {"notes": ["Within 1.5 eV of the Fermi level the density of states, per eV and atom and averaged over about 0.1 eV, is highest (1.29) at +1.30 eV. Within 1.5 eV of the Fermi level it is lowest (0.25) at −0.10 eV.", "The remaining notes are on the crystal's structure and ground state.", "The magnetic order is undecided, since the lowest states are too close to rank with confidence."]}, "run_times": {"this_property": ["Our DFT code, r²SCAN+rVV10 single point with density of states (6 atoms, 847 k-points, 4,800-point k-mesh for the density of states, spin-polarised): 2.9 min on 16 vCPUs (AMD EPYC)."]}}